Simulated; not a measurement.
{"series": "Ordered monolayers: R = octadecyl; bare TiC(100); 3.57 molecules per nm²", "what_changes": "the head", "about": "These values are gathered from the members' own records, and the series may have further members that aren't given here. A pair of members is compared in the methods that have both. The methods disagree on it if two put it in opposite orders, each by more than any stated margin, and it's otherwise too close to tell if one is within that margin. Signs are counted likewise. A percentage is null where the mean size is within the margin. Agreement between methods doesn't show that they're right.", "quantities": [{"quantity": "the energy of the equation, per molecule, in eV", "methods_and_checks": ["Plane-wave PAW DFT in VASP 6.6.1, at 0 K with no vibrations. rev-vdW-DF2 relaxed the structures, and r²SCAN+rVV10, optB88-vdW and BEEF-vdW are single points on those. This slab is thin: with four more planes, two layers' changes of work function moved by 0.10 and 0.06 eV (5 and 19%), and the energy moved by at most 0.05 eV (4%). These calculations missed our marks against measured monolayers, as their changes of work function are off by 69 to 87%, mostly too negative, and their energies are unchecked. A second, harder search of 55 random layers found a packing over 0.1 eV lower for 3 of them, by up to 0.3 eV (16%). It moved their changes of work function, which depend strongly on the packing, by about 0.14 eV (12%) on average, and by up to 1.6 eV."], "members": [{"member": "R–COOH → RCOO* + ½ H₂", "rev-vdW-DF2": -2.47, "r²SCAN+rVV10": -2.53, "optB88-vdW": -3.24, "BEEF-vdW": -2.07}, {"member": "R–SH → RS* + ½ H₂", "rev-vdW-DF2": -2.41, "r²SCAN+rVV10": -2.44, "optB88-vdW": -2.96, "BEEF-vdW": -1.67}], "agreement": {"margin": 0.1, "all methods": {"on_each_member's_sign": {"agree": 2, "disagree": 0}, "on_each_pair's_order": {"agree": 0, "disagree": 0, "too_close_to_tell": 1}}, "r²SCAN+rVV10 against rev-vdW-DF2": {"on_each_member's_sign": {"agree": 2, "disagree": 0}, "on_each_pair's_order": {"agree": 0, "disagree": 0, "too_close_to_tell": 1}, "mean_difference": -0.045, "mean_absolute_difference_as_percent_of_the_mean_size": 1.8, "mean_absolute_difference_in_changes_between_members_as_percent_of_their_mean_size": null}, "optB88-vdW against rev-vdW-DF2": {"on_each_member's_sign": {"agree": 2, "disagree": 0}, "on_each_pair's_order": {"agree": 0, "disagree": 0, "too_close_to_tell": 1}, "mean_difference": -0.66, "mean_absolute_difference_as_percent_of_the_mean_size": 27.0, "mean_absolute_difference_in_changes_between_members_as_percent_of_their_mean_size": null}, "BEEF-vdW against rev-vdW-DF2": {"on_each_member's_sign": {"agree": 2, "disagree": 0}, "on_each_pair's_order": {"agree": 0, "disagree": 0, "too_close_to_tell": 1}, "mean_difference": 0.57, "mean_absolute_difference_as_percent_of_the_mean_size": 23.4, "mean_absolute_difference_in_changes_between_members_as_percent_of_their_mean_size": null}}}, {"quantity": "the change of work function, in eV", "methods_and_checks": ["Plane-wave PAW DFT in VASP 6.6.1, at 0 K with no vibrations. rev-vdW-DF2 relaxed the structures, and r²SCAN+rVV10, optB88-vdW and BEEF-vdW are single points on those. This slab is thin: with four more planes, two layers' changes of work function moved by 0.10 and 0.06 eV (5 and 19%), and the energy moved by at most 0.05 eV (4%). These calculations missed our marks against measured monolayers, as their changes of work function are off by 69 to 87%, mostly too negative, and their energies are unchecked. A second, harder search of 55 random layers found a packing over 0.1 eV lower for 3 of them, by up to 0.3 eV (16%). It moved their changes of work function, which depend strongly on the packing, by about 0.14 eV (12%) on average, and by up to 1.6 eV."], "members": [{"member": "R–COOH → RCOO* + ½ H₂", "rev-vdW-DF2": -0.46, "r²SCAN+rVV10": -0.45, "optB88-vdW": -0.43, "BEEF-vdW": -0.32}, {"member": "R–SH → RS* + ½ H₂", "rev-vdW-DF2": -1.79, "r²SCAN+rVV10": -1.88, "optB88-vdW": -1.78, "BEEF-vdW": -1.69}], "agreement": {"margin": 0.3, "all methods": {"on_each_member's_sign": {"agree": 2, "disagree": 0}, "on_each_pair's_order": {"agree": 1, "disagree": 0}}, "r²SCAN+rVV10 against rev-vdW-DF2": {"on_each_member's_sign": {"agree": 2, "disagree": 0}, "on_each_pair's_order": {"agree": 1, "disagree": 0}, "mean_difference": -0.04, "mean_absolute_difference_as_percent_of_the_mean_size": 4.4, "mean_absolute_difference_in_changes_between_members_as_percent_of_their_mean_size": 7.5}, "optB88-vdW against rev-vdW-DF2": {"on_each_member's_sign": {"agree": 2, "disagree": 0}, "on_each_pair's_order": {"agree": 1, "disagree": 0}, "mean_difference": 0.02, "mean_absolute_difference_as_percent_of_the_mean_size": 1.8, "mean_absolute_difference_in_changes_between_members_as_percent_of_their_mean_size": 1.5}, "BEEF-vdW against rev-vdW-DF2": {"on_each_member's_sign": {"agree": 2, "disagree": 0}, "on_each_pair's_order": {"agree": 1, "disagree": 0}, "mean_difference": 0.12, "mean_absolute_difference_as_percent_of_the_mean_size": 10.7, "mean_absolute_difference_in_changes_between_members_as_percent_of_their_mean_size": 3.0}}}]}